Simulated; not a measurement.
{"material": "Ibam Ba₂ZnAs₂(010) on R-3m KPrTe₂(10-14)", "family": "junctions of semiconductors and insulators", "design": {"substrate": "KPrTe2", "film": "Ba2ZnAs2", "fit": 1}, "method": "One abrupt interface between two stoichiometric slabs in vacuum, at 0 K, with the film strained to the substrate. Indices are on the axes of each space group's standard setting. Each crystal was relaxed beforehand in r²SCAN+rVV10 in VASP. The learned potential PET-MAD ranked its faces and endings, and with D3 chose the arrangement, and but for magnetic metals and some other magnets set the film's thinning and inner displacements and each slab's far face, which DFT holds as they are. r²SCAN+rVV10 in our DFT code (PAW, 480 eV, dipole correction) relaxed up to 6 Å on each side of the interface, and the same atoms of each slab alone, for up to three pairs of endings. The values are those of the pair with the highest work of separation less the cost of its two cuts, which is the potential's less what the bare slabs gain in DFT. Band edges are those of the unstrained bulk crystals in HSE06, plus any spin–orbit shift from r²SCAN in VASP, lined up by the atoms' potentials in each slab's middle, and followed to the interface along any field there.", "check_against_measurements": {"summary": "The valence offsets were compared with published measurements on 103 pairs, whatever face was measured, and the conduction offsets on 40, many of them derived from measured gaps. They were 0.91 and 0.93 eV off (root mean square). Half of the valence offsets were within 0.38 eV, but 19 missed by over 1 eV, and the worst by 3.9 eV. Sorted afterwards, those with a face that is said to be made neutral by a partly filled plane, or with a warning of a field, did no better than predicting no change, and those with a gap of over 6 eV were about 1.2 eV off. The work and the dipole are unchecked. About a fifth of the library was added after this comparison: most of its magnets, ordered alloys and semimetals, every crystal of over 24 atoms, and those with Pr, Nd or a noble gas.", "properties": {"valence offset": {"bar": "missed, with a mean error in a change of 0.92 eV, against a bar of 0.35 and 1.76 for predicting no change", "least_change_taken_as_resolved": "0.95 eV"}, "conduction offset": {"bar": "missed, with a mean error in a change of 0.70 eV, against a bar of 0.35 and 1.42 for predicting no change", "least_change_taken_as_resolved": "0.95 eV"}}}, "known_limit": "Our DFT code often warns that a k-mesh, which is shifted off Γ, lacks the crystal's symmetry. For 107 bulk crystals with that warning, the HSE06 gaps were within 0.1 eV of VASP's. Its effect on the slabs is untested.", "warnings": ["The 4f electrons of Pr are held in the core, as for a trivalent atom, by pslibrary's PAW files with an added f projector that was set by agreement with VASP.", "In real KPrTe₂, 4f levels can lie inside this gap, which may then be narrower, and neither code has them.", "Nothing tests how far the two crystals would react in time, or whether this interface could be grown. Other faces, endings or oxygen contents can give very different values."], "substrate": {"formula": "KPrTe2", "space_group": "R-3m", "lattice_lengths_A": [4.626, 4.626, 24.361], "face": "(10-14)", "cells_in_the_ending": 1, "outer_planes_before_relaxing": "KPrTe₂, KPrTe₂ at 3.5 Å", "on_the_relaxed_bare_face": "each element's outermost atom lies at a depth of 0.0 Å for Te, 0.1 Å for K and 0.4 Å for Pr", "hse06_gap_eV": 1.6, "r2scan_rvv10_gap_without_spin_orbit_coupling_eV": 1.53, "spin_orbit_coupling_included": true, "bare_ionisation_energy_eV": 4.71, "bare_electron_affinity_eV": 3.11}, "film": {"formula": "Ba2ZnAs2", "space_group": "Ibam", "lattice_lengths_A": [6.881, 13.437, 6.543], "face": "(010)", "cells_in_the_ending": 1, "outer_planes_before_relaxing": "Ba₂, As₂ at 0.4 Å, Zn₂ at 1.9 Å", "on_the_relaxed_bare_face": "each element's outermost atom lies at a depth of 0.0 Å for Ba, 0.4 Å for As and 1.8 Å for Zn", "note": "The lattice lengths are the unstrained crystal's, and the bare levels the strained film's.", "hse06_gap_eV": 1.12, "r2scan_rvv10_gap_without_spin_orbit_coupling_eV": 0.87, "spin_orbit_coupling_included": true, "bare_ionisation_energy_eV": 2.94, "bare_electron_affinity_eV": 1.83}, "fit": "2 cells of Ba₂ZnAs₂(010) on 2 of KPrTe₂(10-14), with [10-1] along [1-210], in 89.9 Å² and 136 atoms; the film is strained by +3.5% and −3.5% in the plane and +0.3% along its normal", "values": {"valence_offset_eV": 0.55, "conduction_offset_eV": 0.07, "work_of_separation_J_per_m2": 0.73, "shortest_distance_across_A": 3.34, "interface_dipole_eV": -1.22, "alignment": "between types I and II, as the two conduction edges are nearly level"}, "standard_errors": {}, "definitions": {"valence_offset_eV": "The film's valence edge less the substrate's.", "conduction_offset_eV": "The film's conduction edge less the substrate's.", "work_of_separation_J_per_m2": "The energy to part the interface into two relaxed slabs, with the film still strained.", "shortest_distance_across_A": "The shortest distance between an atom of the substrate and one of the film.", "interface_dipole_eV": "How far joining raises the film's levels against the substrate's, from where a common vacuum level puts them."}, "search": ["the learned potential PET-MAD, with D3's dispersion, relaxed 32 placings, and has a work of separation of 0.74 J/m² for this one", "KPrTe₂ ends, before relaxing and in one cell of its face, in KPrTe₂, KPrTe₂ at 3.5 Å", "Ba₂ZnAs₂ ends, before relaxing and in one cell of its face, in Ba₂, As₂ at 0.4 Å, Zn₂ at 1.9 Å", "the potential has no spin, and was given La in place of Pr"], "other_endings": [], "bonding": "shortest distance across 3.34 Å (Ba–Te, the film's atom first); contacts within 1.17 times their covalent radii and 0.7 Å of both atoms' shortest: Ba–Te 4.4 per nm² at 3.34–3.38 Å, As–Pr 2.2 per nm² at 3.34 Å, As–K 2.2 per nm² at 3.70–3.71 Å", "structure": {"cell_A": [[9.252, 0.0, 0.0], [0.0, 9.72, 0.0], [0.0, 0.0, 60.48]], "symbols": "Te K Pr Te Te K Pr Te Te K Pr Te Te K Pr Te Te K Pr Te Te K Pr Te Te K Pr Te Te K Pr Te Te K Pr Te Te K Pr Te Te K Pr Te Te K Pr Te Te K Pr Te Te K Pr Te Ba Ba As As Zn Zn As As Ba Ba Ba Ba As As Zn Zn As As Ba Ba Ba Ba As As Zn Zn As As Ba Ba Ba Ba As As Zn Zn As As Ba Ba Ba Ba As As Zn Zn As As Ba Ba Ba Ba As As Zn Zn As As Ba Ba Ba Ba As As Zn Zn As As Ba Ba Ba Ba As As Zn Zn As As Ba Ba", "substrate_atoms": 56, "positions_from_the_learned_potential_A": [[2.32, 8.75, 6.51], [0.01, 6.1, 6.67], [0.0, 1.12, 6.91], [2.31, 3.39, 6.83], [4.63, 1.26, 10.03], [2.31, 8.35, 10.05], [2.31, 3.52, 10.06], [9.25, 5.74, 10.19], [2.31, 3.55, 13.31], [0.0, 0.91, 13.45], [0.0, 5.77, 13.45], [2.31, 8.0, 13.58], [4.63, 5.75, 16.66], [2.31, 3.11, 16.79], [2.31, 7.97, 16.79], [0.0, 0.48, 16.93], [2.31, 7.95, 20.01], [0.0, 5.32, 20.14], [0.0, 0.46, 20.14], [2.31, 2.68, 20.28], [4.61, 0.5, 23.39], [2.33, 7.56, 23.44], [2.3, 2.74, 23.5], [9.23, 4.97, 23.72], [2.23, 2.82, 26.75], [0.07, 0.04, 26.87], [9.2, 5.16, 27.02], [2.38, 7.17, 26.83], [6.94, 8.75, 6.51], [4.63, 6.1, 6.67], [4.63, 1.12, 6.91], [6.94, 3.39, 6.83], [9.25, 1.26, 10.03], [6.94, 8.35, 10.05], [6.94, 3.52, 10.06], [4.62, 5.74, 10.19], [6.94, 3.55, 13.31], [4.63, 0.91, 13.45], [4.63, 5.77, 13.45], [6.94, 8.0, 13.58], [9.25, 5.75, 16.66], [6.94, 3.11, 16.79], [6.94, 7.97, 16.79], [4.63, 0.48, 16.93], [6.94, 7.95, 20.01], [4.63, 5.32, 20.14], [4.63, 0.46, 20.14], [6.94, 2.68, 20.28], [0.01, 0.48, 23.38], [6.91, 7.58, 23.44], [6.95, 2.73, 23.5], [4.63, 4.93, 23.73], [7.02, 2.74, 26.74], [4.54, 0.2, 26.9], [4.67, 4.93, 27.03], [6.84, 7.26, 26.81], [0.1, 9.63, 53.97], [4.37, 0.31, 53.97], [6.69, 7.67, 53.51], [2.42, 7.14, 53.51], [6.86, 0.11, 52.01], [4.55, 7.4, 52.13], [4.73, 9.56, 50.68], [8.99, 0.39, 50.68], [1.97, 7.68, 50.22], [7.13, 7.13, 50.22], [4.81, 9.56, 47.28], [8.92, 0.38, 47.28], [2.03, 7.7, 46.86], [7.08, 7.1, 46.86], [6.86, 4.97, 45.36], [9.18, 7.4, 45.44], [0.13, 9.54, 43.94], [4.34, 0.41, 43.94], [6.6, 7.67, 43.52], [2.5, 7.13, 43.52], [0.19, 9.56, 40.54], [4.29, 0.38, 40.54], [6.66, 7.7, 40.12], [2.45, 7.1, 40.12], [6.86, 0.11, 38.62], [4.55, 7.4, 38.7], [4.76, 9.54, 37.2], [8.97, 0.41, 37.2], [1.98, 7.67, 36.78], [7.12, 7.13, 36.78], [4.89, 9.58, 33.85], [8.97, 0.43, 33.85], [2.08, 7.69, 33.44], [7.12, 7.1, 33.37], [2.3, 0.14, 31.99], [4.61, 2.55, 31.99], [0.18, 9.6, 30.61], [4.43, 0.4, 30.6], [6.71, 7.74, 30.12], [2.57, 7.24, 30.17], [4.73, 4.77, 53.97], [9.0, 5.17, 53.97], [2.06, 2.81, 53.51], [7.04, 2.28, 53.51], [2.24, 4.97, 52.01], [9.18, 2.54, 52.13], [0.11, 4.7, 50.68], [4.37, 5.25, 50.68], [6.6, 2.82, 50.22], [2.5, 2.27, 50.22], [0.19, 4.7, 47.28], [4.29, 5.24, 47.28], [6.66, 2.84, 46.86], [2.45, 2.24, 46.86], [2.24, 0.11, 45.36], [4.55, 2.54, 45.44], [4.76, 4.68, 43.94], [8.97, 5.27, 43.94], [1.98, 2.81, 43.52], [7.12, 2.27, 43.52], [4.81, 4.7, 40.54], [8.92, 5.24, 40.54], [2.03, 2.84, 40.12], [7.08, 2.24, 40.12], [2.24, 4.97, 38.62], [9.18, 2.54, 38.7], [0.13, 4.68, 37.2], [4.34, 5.27, 37.2], [6.6, 2.81, 36.78], [2.5, 2.27, 36.78], [0.22, 4.72, 33.8], [4.36, 5.25, 33.8], [6.73, 2.88, 33.35], [2.53, 2.3, 33.44], [6.93, 4.99, 31.81], [9.24, 7.45, 32.02], [4.8, 4.71, 30.38], [9.06, 5.27, 30.39], [2.04, 2.72, 30.12], [7.14, 2.26, 30.09]], "relaxed_positions_A": [[2.32, 8.75, 6.51], [0.01, 6.1, 6.67], [0.0, 1.12, 6.91], [2.31, 3.39, 6.83], [4.63, 1.26, 10.03], [2.31, 8.35, 10.05], [2.31, 3.52, 10.06], [9.25, 5.74, 10.19], [2.31, 3.55, 13.31], [0.0, 0.91, 13.45], [0.0, 5.77, 13.45], [2.31, 8.0, 13.58], [4.63, 5.75, 16.66], [2.31, 3.11, 16.79], [2.31, 7.97, 16.79], [0.0, 0.48, 16.93], [2.31, 7.95, 20.01], [0.0, 5.32, 20.14], [0.0, 0.46, 20.14], [2.31, 2.68, 20.28], [4.61, 0.48, 23.36], [2.32, 7.53, 23.43], [2.3, 2.72, 23.48], [9.23, 4.92, 23.7], [2.23, 2.77, 26.72], [0.07, -0.01, 26.86], [9.18, 5.1, 26.98], [2.37, 7.1, 26.8], [6.94, 8.75, 6.51], [4.63, 6.1, 6.67], [4.63, 1.12, 6.91], [6.94, 3.39, 6.83], [9.25, 1.26, 10.03], [6.94, 8.35, 10.05], [6.94, 3.52, 10.06], [4.62, 5.74, 10.19], [6.94, 3.55, 13.31], [4.63, 0.91, 13.45], [4.63, 5.77, 13.45], [6.94, 8.0, 13.58], [9.25, 5.75, 16.66], [6.94, 3.11, 16.79], [6.94, 7.97, 16.79], [4.63, 0.48, 16.93], [6.94, 7.95, 20.01], [4.63, 5.32, 20.14], [4.63, 0.46, 20.14], [6.94, 2.68, 20.28], [0.0, 0.47, 23.36], [6.92, 7.55, 23.42], [6.94, 2.7, 23.47], [4.63, 4.88, 23.71], [7.0, 2.69, 26.7], [4.52, 0.15, 26.87], [4.66, 4.88, 26.98], [6.84, 7.19, 26.78], [0.06, 9.62, 53.96], [4.33, 0.3, 53.97], [6.65, 7.66, 53.5], [2.37, 7.12, 53.5], [6.82, 0.1, 52.0], [4.51, 7.39, 52.12], [4.69, 9.54, 50.67], [8.95, 0.37, 50.67], [1.93, 7.66, 50.21], [7.08, 7.11, 50.21], [4.77, 9.55, 47.27], [8.87, 0.36, 47.27], [1.99, 7.68, 46.85], [7.03, 7.09, 46.85], [6.82, 4.95, 45.35], [9.13, 7.38, 45.44], [0.09, 9.52, 43.94], [4.3, 0.39, 43.94], [6.56, 7.65, 43.51], [2.46, 7.12, 43.52], [0.15, 9.55, 40.53], [4.25, 0.36, 40.53], [6.62, 7.68, 40.11], [2.41, 7.09, 40.11], [6.82, 0.09, 38.61], [4.51, 7.38, 38.69], [4.72, 9.52, 37.19], [8.93, 0.39, 37.2], [1.93, 7.65, 36.77], [7.08, 7.12, 36.78], [4.89, 9.58, 33.83], [8.98, 0.41, 33.8], [2.1, 7.67, 33.41], [7.12, 7.08, 33.34], [2.31, 0.12, 31.96], [4.62, 2.52, 31.96], [0.17, 9.59, 30.57], [4.44, 0.37, 30.57], [6.72, 7.7, 30.08], [2.56, 7.25, 30.12], [4.69, 4.76, 53.96], [8.96, 5.16, 53.97], [2.02, 2.8, 53.5], [7.0, 2.26, 53.5], [2.19, 4.96, 52.0], [9.13, 2.53, 52.12], [0.06, 4.68, 50.67], [4.33, 5.23, 50.67], [6.56, 2.8, 50.21], [2.46, 2.25, 50.21], [0.15, 4.69, 47.27], [4.25, 5.22, 47.27], [6.62, 2.82, 46.85], [2.41, 2.23, 46.85], [2.2, 0.09, 45.35], [4.51, 2.53, 45.44], [4.72, 4.66, 43.94], [8.93, 5.25, 43.94], [1.93, 2.79, 43.51], [7.08, 2.26, 43.52], [4.77, 4.69, 40.53], [8.87, 5.22, 40.53], [1.99, 2.82, 40.11], [7.03, 2.23, 40.11], [2.2, 4.95, 38.61], [9.13, 2.53, 38.69], [0.09, 4.66, 37.19], [4.3, 5.25, 37.2], [6.56, 2.79, 36.77], [2.46, 2.26, 36.78], [0.23, 4.74, 33.77], [4.38, 5.23, 33.75], [6.74, 2.87, 33.32], [2.52, 2.3, 33.41], [6.94, 4.97, 31.75], [9.24, 7.44, 31.98], [4.78, 4.7, 30.31], [9.07, 5.22, 30.32], [2.05, 2.7, 30.09], [7.13, 2.25, 30.05]], "largest_force_eV_per_A": 0.053}, "run_times": ["structure search with the learned potential PET-MAD and D3 (136 atoms): 182 s on 16 vCPUs (AMD EPYC).", "r²SCAN+rVV10 potentials and edges of a bulk crystal in our DFT code, 2 runs (4 to 10 atoms): 7 to 11 s each on 16 vCPUs (AMD EPYC, Intel Xeon).", "HSE06 band edges of a bulk crystal in our DFT code (4 atoms): 36 s on 16 vCPUs (AMD EPYC).", "HSE06 band edges of a bulk crystal in our DFT code (10 atoms): 13 s on 16 vCPUs (AMD EPYC).", "r²SCAN+rVV10 relaxation of a slab in our DFT code, 3 runs (56 to 136 atoms): 72 to 399 s each on 16 vCPUs (AMD EPYC, Intel Xeon).", "r²SCAN+rVV10 single point of a slab in our DFT code, 3 runs (56 to 136 atoms): 27 to 292 s each on 16 vCPUs (AMD EPYC, Intel Xeon)."]}